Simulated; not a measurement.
{"series": "Local modes of N_Se–H_i(0) across hosts", "what_changes": "the host", "about": "These values are gathered from the members' own records, and the series may have further members that aren't given here. A pair of members is compared in the methods that have both. The methods disagree on it if two put it in opposite orders, each by more than any stated margin, and it's otherwise too close to tell if one is within that margin. Signs are counted likewise. A percentage is null where the mean size is within the margin. Agreement between methods doesn't show that they're right.", "quantities": [{"quantity": "the harmonic wavenumber of the highest local vibrational mode of the defect's light atoms and their neighbours, in cm⁻¹", "methods_and_checks": ["Plane-wave PAW DFT in VASP, by finite displacements, in cells of 64 to 224 sites. Each method relaxes the defect itself, on one fixed lattice. A mode counts as local only outside the host's phonon bands, so a defect with none may still vibrate faster than one whose mode lies in a gap between them. Another method's value is for the mode that is highest in r²SCAN, though it may not be that method's own highest. It's r²SCAN's value times their ratio, which may be from a smaller cell or fewer k-points. A small v is a vacancy. For modes of H, r²SCAN passed a check against 43 measured lines, mostly stretches, in Si, Ge, III–V and II–VI compounds and oxides. Taking the anharmonic fundamental where one is given, it was 3.3% off on average and 12% at worst, and its changes between defects in one host were 15% off, with the right sign in all 61 that were over 3%. Ten of those stretches have only a harmonic value, which was 5% too high on average. With the same anharmonic shifts, HSE06 was about 4% off (mostly too high), PBEsol 6% (mostly too low) and RPBE 3%."], "members": [{"member": "bulk 2H-WSe₂", "note": "In r²SCAN it lies 1005% above the host's phonon bands. The light atom with the largest share is H (93%), which is nearest to N at 1.02 Å.", "r²SCAN": 3460.0, "HSE06": 3522.0, "PBEsol": 3362.0, "RPBE": 3425.0}, {"member": "zinc-blende ZnSe", "note": "In r²SCAN it lies 1249% above the host's phonon bands. The light atom with the largest share is H (94%), which is nearest to N at 1.03 Å.", "r²SCAN": 3352.0, "HSE06": 3427.0, "PBEsol": 3255.0, "RPBE": 3308.0}], "agreement": {"margin": 10.0, "all methods": {"on_each_member's_sign": {"agree": 2, "disagree": 0}, "on_each_pair's_order": {"agree": 1, "disagree": 0}}, "HSE06 against r²SCAN": {"on_each_member's_sign": {"agree": 2, "disagree": 0}, "on_each_pair's_order": {"agree": 1, "disagree": 0}, "mean_difference": 68.5, "mean_absolute_difference_as_percent_of_the_mean_size": 2.0, "mean_absolute_difference_in_changes_between_members_as_percent_of_their_mean_size": 12.0}, "PBEsol against r²SCAN": {"on_each_member's_sign": {"agree": 2, "disagree": 0}, "on_each_pair's_order": {"agree": 1, "disagree": 0}, "mean_difference": -97.5, "mean_absolute_difference_as_percent_of_the_mean_size": 2.9, "mean_absolute_difference_in_changes_between_members_as_percent_of_their_mean_size": 0.9}, "RPBE against r²SCAN": {"on_each_member's_sign": {"agree": 2, "disagree": 0}, "on_each_pair's_order": {"agree": 1, "disagree": 0}, "mean_difference": -39.5, "mean_absolute_difference_as_percent_of_the_mean_size": 1.2, "mean_absolute_difference_in_changes_between_members_as_percent_of_their_mean_size": 8.3}}}]}